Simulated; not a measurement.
{"series": "Single impacts of an atom at 25 eV on bare monoclinic HfO₂(-111), along the normal, aimed at a point 0.1 Å from the highest Hf atom", "what_changes": "the projectile", "about": "These values are gathered from the members' own records, and the series may have further members that aren't given here. A pair of members is compared in the methods that have both. The methods disagree on it if two put it in opposite orders, each by more than any stated margin, and it's otherwise too close to tell if one is within that margin. Signs are counted likewise. A percentage is null where the mean size is within the margin. Agreement between methods doesn't show that they're right.", "quantities": [{"quantity": "the share of its energy that the projectile takes away, in %", "methods_and_checks": ["Each value is from one trajectory of a neutral atom into a slab at rest, by Born–Oppenheimer dynamics in VASP in the functional that is named. It hasn't been checked against measurements. The periodic cells are small, which can change what leaves and the damage. Such cells were tested against much larger ones with Ar, on a learned potential. Where either cell lost an atom off its top, both lost as many in about 70%. The counts of broken bonds differed by 28% of their mean. Bonds are judged by distance."], "members": [{"member": "H", "note": "In r²SCAN: The H is reflected, and keeps 24.43 eV (97.7% of its energy). Nothing else leaves within 71 fs. No bond is left broken or new.", "r²SCAN": 97.7, "PBEsol": 97.9, "RPBE": 97.8}, {"member": "He", "note": "In r²SCAN: The He is reflected, and keeps 22.97 eV (91.9% of its energy). Nothing else leaves within 96 fs. No bond is left broken or new.", "r²SCAN": 91.9}, {"member": "C", "note": "In r²SCAN: The C is reflected, and keeps 16.25 eV (65.0% of its energy). Nothing else leaves within 160 fs. Once relaxed, the slab's remaining atoms are within 0.3 Å of their places, and no bond between them is broken or new. Its own record lists a doubt.", "r²SCAN": 65.0, "PBEsol": 64.5, "RPBE": 65.5}, {"member": "N", "note": "In r²SCAN: The N is reflected, and keeps 17.57 eV (70.3% of its energy). Nothing else leaves within 133 fs. No bond is left broken or new. Its own record lists a doubt.", "r²SCAN": 70.3}, {"member": "O", "note": "In r²SCAN: The O is reflected, and keeps 15.91 eV (63.7% of its energy). Nothing else leaves within 139 fs. No bond is left broken or new. Its own record lists a doubt.", "r²SCAN": 63.7}, {"member": "F", "note": "In r²SCAN: The F is reflected, and keeps 14.72 eV (58.9% of its energy). Nothing else leaves within 530 fs. No bond is left broken or new. Its own record lists a doubt.", "r²SCAN": 58.9}, {"member": "Ne", "note": "In r²SCAN: The Ne is reflected, and keeps 16.27 eV (65.1% of its energy). Nothing else leaves within 137 fs. No bond is left broken or new.", "r²SCAN": 65.1}, {"member": "Cl", "note": "In r²SCAN: The Cl is reflected, and keeps 10.21 eV (40.8% of its energy). Nothing else leaves within 539 fs. No bond is left broken or new. Its own record lists a doubt.", "r²SCAN": 40.8}, {"member": "Ar", "note": "In r²SCAN: The Ar is reflected, and keeps 11.40 eV (45.6% of its energy). Nothing else leaves within 543 fs. No bond is left broken or new. Its own record lists a doubt.", "r²SCAN": 45.6, "PBEsol": 45.1, "RPBE": 46.4}, {"member": "Br", "note": "In r²SCAN: The Br is reflected, and keeps 3.54 eV (14.2% of its energy). Nothing else leaves within 554 fs. No bond is left broken or new. Its own record lists a doubt.", "r²SCAN": 14.2, "PBEsol": 13.6, "RPBE": 15.6}, {"member": "Kr", "note": "In r²SCAN: The Kr is reflected, and keeps 5.41 eV (21.6% of its energy). Nothing else leaves within 625 fs. No bond is left broken or new. Its own record lists a doubt.", "r²SCAN": 21.6}, {"member": "Xe", "note": "In r²SCAN: The Xe is reflected, and keeps 2.53 eV (10.1% of its energy). Nothing else leaves within 493 fs. No bond is left broken or new. Its own record lists a doubt.", "r²SCAN": 10.1}], "agreement": {"margin": 1.0, "all methods": {"on_each_member's_sign": {"agree": 4, "disagree": 0}, "on_each_pair's_order": {"agree": 6, "disagree": 0}}, "PBEsol against r²SCAN": {"on_each_member's_sign": {"agree": 4, "disagree": 0}, "on_each_pair's_order": {"agree": 6, "disagree": 0}, "mean_difference": -0.35, "mean_absolute_difference_as_percent_of_the_mean_size": 0.8, "mean_absolute_difference_in_changes_between_members_as_percent_of_their_mean_size": 0.9}, "RPBE against r²SCAN": {"on_each_member's_sign": {"agree": 4, "disagree": 0}, "on_each_pair's_order": {"agree": 6, "disagree": 0}, "mean_difference": 0.7, "mean_absolute_difference_as_percent_of_the_mean_size": 1.3, "mean_absolute_difference_in_changes_between_members_as_percent_of_their_mean_size": 1.6}}}, {"quantity": "the projectile's greatest depth beneath the host's highest atom, in Å", "methods_and_checks": ["Each value is from one trajectory of a neutral atom into a slab at rest, by Born–Oppenheimer dynamics in VASP in the functional that is named. It hasn't been checked against measurements."], "members": [{"member": "H", "r²SCAN": 0.07, "PBEsol": 0.07, "RPBE": 0.09}, {"member": "He", "r²SCAN": -0.1}, {"member": "C", "note": "Its own record lists a doubt.", "r²SCAN": -0.26, "PBEsol": -0.25, "RPBE": -0.24}, {"member": "N", "note": "Its own record lists a doubt.", "r²SCAN": -0.28}, {"member": "O", "note": "Its own record lists a doubt.", "r²SCAN": -0.29}, {"member": "F", "note": "Its own record lists a doubt.", "r²SCAN": -0.31}, {"member": "Ne", "r²SCAN": -0.38}, {"member": "Cl", "note": "Its own record lists a doubt.", "r²SCAN": -0.56}, {"member": "Ar", "note": "Its own record lists a doubt.", "r²SCAN": -0.6, "PBEsol": -0.6, "RPBE": -0.59}, {"member": "Br", "note": "Its own record lists a doubt.", "r²SCAN": -0.64, "PBEsol": -0.63, "RPBE": -0.63}, {"member": "Kr", "note": "Its own record lists a doubt.", "r²SCAN": -0.68}, {"member": "Xe", "note": "Its own record lists a doubt.", "r²SCAN": -0.78}], "agreement": {"margin": 0.1, "all methods": {"on_each_member's_sign": {"agree": 3, "disagree": 0, "too_close_to_tell": 1}, "on_each_pair's_order": {"agree": 5, "disagree": 0, "too_close_to_tell": 1}}, "PBEsol against r²SCAN": {"on_each_member's_sign": {"agree": 3, "disagree": 0, "too_close_to_tell": 1}, "on_each_pair's_order": {"agree": 5, "disagree": 0, "too_close_to_tell": 1}, "mean_difference": 0.005, "mean_absolute_difference_as_percent_of_the_mean_size": 1.3, "mean_absolute_difference_in_changes_between_members_as_percent_of_their_mean_size": 1.6}, "RPBE against r²SCAN": {"on_each_member's_sign": {"agree": 3, "disagree": 0, "too_close_to_tell": 1}, "on_each_pair's_order": {"agree": 5, "disagree": 0, "too_close_to_tell": 1}, "mean_difference": 0.015, "mean_absolute_difference_as_percent_of_the_mean_size": 3.8, "mean_absolute_difference_in_changes_between_members_as_percent_of_their_mean_size": 1.6}}}, {"quantity": "the greatest kinetic energy of any of the slab's atoms, in eV", "methods_and_checks": ["Each value is from one trajectory of a neutral atom into a slab at rest, by Born–Oppenheimer dynamics in VASP in the functional that is named. It hasn't been checked against measurements."], "members": [{"member": "H", "r²SCAN": 0.55, "PBEsol": 0.55, "RPBE": 0.54}, {"member": "He", "r²SCAN": 2.01}, {"member": "C", "note": "Its own record lists a doubt.", "r²SCAN": 5.7, "PBEsol": 5.78, "RPBE": 5.6}, {"member": "N", "note": "Its own record lists a doubt.", "r²SCAN": 6.18}, {"member": "O", "note": "Its own record lists a doubt.", "r²SCAN": 7.2}, {"member": "F", "note": "Its own record lists a doubt.", "r²SCAN": 8.09}, {"member": "Ne", "r²SCAN": 7.65}, {"member": "Cl", "note": "Its own record lists a doubt.", "r²SCAN": 11.72}, {"member": "Ar", "note": "Its own record lists a doubt.", "r²SCAN": 11.03, "PBEsol": 11.22, "RPBE": 10.78}, {"member": "Br", "note": "Its own record lists a doubt.", "r²SCAN": 16.93, "PBEsol": 17.46, "RPBE": 16.61}, {"member": "Kr", "note": "Its own record lists a doubt.", "r²SCAN": 14.47}, {"member": "Xe", "note": "Its own record lists a doubt.", "r²SCAN": 14.96}], "agreement": {"margin": 0.2, "all methods": {"on_each_member's_sign": {"agree": 4, "disagree": 0}, "on_each_pair's_order": {"agree": 6, "disagree": 0}}, "PBEsol against r²SCAN": {"on_each_member's_sign": {"agree": 4, "disagree": 0}, "on_each_pair's_order": {"agree": 6, "disagree": 0}, "mean_difference": 0.2, "mean_absolute_difference_as_percent_of_the_mean_size": 2.3, "mean_absolute_difference_in_changes_between_members_as_percent_of_their_mean_size": 3.1}, "RPBE against r²SCAN": {"on_each_member's_sign": {"agree": 4, "disagree": 0}, "on_each_pair's_order": {"agree": 6, "disagree": 0}, "mean_difference": -0.17, "mean_absolute_difference_as_percent_of_the_mean_size": 2.0, "mean_absolute_difference_in_changes_between_members_as_percent_of_their_mean_size": 2.0}}}, {"quantity": "the potential energy at the step with the greatest force on the projectile, in eV", "methods_and_checks": ["Single points in VASP on structures from one r²SCAN trajectory for each member, counted from the slab at rest and the projectile far away. All the methods share those structures, and what an impact leaves is partly chance, so their agreement doesn't make a jump between members a trend. No such energy has been checked against a measurement."], "members": [{"member": "H", "r²SCAN": 24.39, "r²SCAN+rVV10": 24.37, "PBEsol": 24.17, "RPBE": 24.68}, {"member": "He", "r²SCAN": 24.47, "r²SCAN+rVV10": 24.43, "PBEsol": 23.99, "RPBE": 24.84}, {"member": "C", "note": "Its own record lists a doubt.", "r²SCAN": 22.13, "r²SCAN+rVV10": 22.03, "PBEsol": 21.07, "RPBE": 22.56}, {"member": "N", "note": "Its own record lists a doubt.", "r²SCAN": 23.01, "r²SCAN+rVV10": 22.91, "PBEsol": 21.86, "RPBE": 23.29}, {"member": "O", "note": "Its own record lists a doubt.", "r²SCAN": 22.47, "r²SCAN+rVV10": 22.38, "PBEsol": 21.32, "RPBE": 22.91}, {"member": "F", "note": "Its own record lists a doubt.", "r²SCAN": 22.18, "r²SCAN+rVV10": 22.09, "PBEsol": 21.45, "RPBE": 22.94}, {"member": "Ne", "r²SCAN": 22.28, "r²SCAN+rVV10": 22.18, "PBEsol": 21.84, "RPBE": 23.13}, {"member": "Cl", "note": "Its own record lists a doubt.", "r²SCAN": 20.63, "r²SCAN+rVV10": 20.46, "PBEsol": 19.74, "RPBE": 21.34}, {"member": "Ar", "note": "Its own record lists a doubt.", "r²SCAN": 20.63, "r²SCAN+rVV10": 20.46, "PBEsol": 19.88, "RPBE": 21.46}, {"member": "Br", "note": "Its own record lists a doubt.", "r²SCAN": 17.65, "r²SCAN+rVV10": 17.45, "PBEsol": 16.8, "RPBE": 18.53}, {"member": "Kr", "note": "Its own record lists a doubt.", "r²SCAN": 18.14, "r²SCAN+rVV10": 17.93, "PBEsol": 17.37, "RPBE": 19.02}, {"member": "Xe", "note": "Its own record lists a doubt.", "r²SCAN": 16.31, "r²SCAN+rVV10": 16.03, "PBEsol": 15.35, "RPBE": 17.07}], "agreement": {"margin": 0.2, "all methods": {"on_each_member's_sign": {"agree": 12, "disagree": 0}, "on_each_pair's_order": {"agree": 58, "disagree": 0, "too_close_to_tell": 8}}, "r²SCAN+rVV10 against r²SCAN": {"on_each_member's_sign": {"agree": 12, "disagree": 0}, "on_each_pair's_order": {"agree": 60, "disagree": 0, "too_close_to_tell": 6}, "mean_difference": -0.131, "mean_absolute_difference_as_percent_of_the_mean_size": 0.6, "mean_absolute_difference_in_changes_between_members_as_percent_of_their_mean_size": 2.9}, "PBEsol against r²SCAN": {"on_each_member's_sign": {"agree": 12, "disagree": 0}, "on_each_pair's_order": {"agree": 58, "disagree": 0, "too_close_to_tell": 8}, "mean_difference": -0.787, "mean_absolute_difference_as_percent_of_the_mean_size": 3.7, "mean_absolute_difference_in_changes_between_members_as_percent_of_their_mean_size": 11.2}, "RPBE against r²SCAN": {"on_each_member's_sign": {"agree": 12, "disagree": 0}, "on_each_pair's_order": {"agree": 58, "disagree": 0, "too_close_to_tell": 8}, "mean_difference": 0.623, "mean_absolute_difference_as_percent_of_the_mean_size": 2.9, "mean_absolute_difference_in_changes_between_members_as_percent_of_their_mean_size": 9.2}}}]}